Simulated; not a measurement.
{"reaction": "SiF(CH3)2(N(CH3)2) + HF → SiF2(CH3)(N(CH3)2) + CH4", "what": "Protolysis in the gas: the F of HF takes the place of CH3 on Si, and that leaves with its H.", "about": "One reaction of two uncharged molecules in the gas. The first is a precursor for atomic layer or chemical vapour deposition, a fragment of one or the product of its earlier exchanges, and the other a co-reactant, etchant, by-product or radical that it may meet. Such reactions run where doses overlap, and are only analogues of those on a surface. The reaction was listed by rule, so the same pair may react faster in another way, and its molecules may never have been made. Each is taken as a monomer, though some, such as BH3 and many of Al's, dimerise. Formulas show which atoms are joined, and no multiple bonds.", "method": {"program": "PySCF 2.15.1, in Gaussian basis sets with density fitting. Elements beyond Kr have scalar-relativistic core potentials, and lighter ones no relativity.", "search": "The learned potential OrbMol-v2 searched each molecule's shapes, conformers and spins. It sought the path from random guesses with the bonds half made, and by drawing the free molecules together, and followed each saddle down on both sides. Isomers of one complex are taken to interconvert freely.", "structures": "The lowest few forms of each molecule and the lowest path's saddles were relaxed in ωB97X-D3(BJ), in def2-TZVP with def2-SVP on C and H. So were that path's intermediates, and the reactants' complex and the deepest one where the potential binds them by over 34 kJ/mol, in one whole spin. That functional also gave the harmonic vibrations (by finite differences), the dipoles, the Mayer bond orders and the Hirshfeld charges, whose free atoms are spherical, spin-restricted Hartree–Fock ones.", "energies": "Single points on those structures in def2-TZVPD, with no counterpoise correction. ωB97M-V is the main method, and each molecule has the spin that is lowest in it. Open shells are unrestricted, and so is a singlet saddle, pair's complex or molecule with a partly filled d shell, where ωB97X-D3(BJ) finds that lower. Those states were tested for stability only in that functional, from which the others start. The d⁰ molecules of Cr, Ru and Os were tested too, unless a doubt says otherwise, but are taken as open shells only where all four functionals prefer that by 8 kJ/mol or more, since exact exchange favours it. Other singlet molecules are restricted and untested. r²SCAN has no exact exchange, and usually puts barriers too low. Spin–orbit coupling is left out, but for the levels of free O, OH and halogen atoms, which are from separate first-order PBE0 runs in our DFT code.", "CCSD(T)": "On restricted Hartree–Fock orbitals with a frozen core, in def2-TZVPP, plus MP2's change on going to def2-QZVPP. It isn't extrapolated to a complete basis. Transition metals' outer s and p shells, and the d shells of Ga to Br and In to I, are correlated in these valence bases with no counterpoise correction, which overbinds their saddles and complexes (by up to 26 kJ/mol, or 39%, in a few tests in MP2).", "thermal_terms": "Ideal gases at 1 bar, of rigid rotors with unscaled harmonic vibrations, each in one conformer. The entropy of modes under about 100 cm⁻¹ is damped by Grimme's formula. All the methods share these terms.", "rates": "Transition-state theory from the free reactants over each saddle, with Eckart's tunnelling. That is in series with their meeting, as hard spheres 5 Å across, and with the products' parting, by detailed balance with such a meeting (or for a single product, with its falling apart at kT/h). They're forward rates, in the limit of high pressure, with any complex in a steady state. An error of 10 kJ/mol changes one eightfold at 300 °C. The shared entropies' error can be tenfold too, and isn't in the spread."}, "known_errors": ["Against measurements on small molecules, ωB97M-V missed three of our five marks. Its reaction enthalpies are off by 7 kJ/mol on average (8%) in 27 cases with no transition metal, which passed, and by 20 (24%) in 14 with one, which missed. Its 16 rates of abstraction are off threefold on average, which passed. Its 12 other rates are off twentyfold, and their changes between like cases by 106%, which missed. The worst are its only two of transition metals: Ti(NMe2)4 with NH3 is ten million times too slow, for no known reason, and Fe(CO)4 with H2, which changes spin, 20,000 times too fast. Its 20 activation energies are off by 7 kJ/mol (42%), which missed. In that order CCSD(T), which lacks that Ti case, is off by 6%, 16%, elevenfold, eightfold and 21%. Four more cases have no calculated rate. Nearly all the rates are of silanes and germanes, and none is of Mo, W, Ru, Rh or Ir, nor of an exchange between centres, a silylation, an addition to an oxo or a transfer of O.", "In 47 random cases with a rate, most of them small, a separate search from other random starts gave one over ten times higher in 1 (2%), by 300,000 times, and over ten times lower in 2.", "DFT refines only the potential's lowest saddle for a stage, unless that fails. "], "molecules": {"SiF(CH3)2(N(CH3)2)": {"spin": "singlet", "reacting_bonds": ["Si–C 1.86 Å, order 1.13"], "charges_e": ["Si +0.46"], "dipole_D": 1.78, "symmetry_number": 1}, "HF": {"spin": "singlet", "reacting_bonds": ["H–F 0.93 Å, order 0.97"], "dipole_D": 1.9, "symmetry_number": 1}, "SiF2(CH3)(N(CH3)2)": {"spin": "singlet", "reacting_bonds": ["Si–F 1.60 Å, order 1.10"], "charges_e": ["Si +0.52"], "dipole_D": 2.66, "symmetry_number": 1}, "CH4": {"spin": "singlet", "reacting_bonds": ["H–C 1.10 Å, order 1.00"], "dipole_D": 0.0, "symmetry_number": 12}}, "reaction_enthalpy_at_298_K_kJ_mol": {"ωB97M-V": -156.3, "PW6B95-D3(BJ)": -159.7, "PBE0-D3(BJ)": -148.9, "r²SCAN-D4": -163.1, "CCSD(T)": -157.0, "range": "14.2 kJ/mol, 9% of their mean size", "signs": "agree"}, "of_which_zero_point_kJ_mol": 4.5, "reaction_entropy_at_298_K_J_mol_K": 1.2, "ωB97M-V_reaction_free_energy_at_1_bar_kJ_mol": {"100 °C": -156.8, "200 °C": -156.6, "300 °C": -156.3, "400 °C": -155.7}, "paths": [{"whole_spin": "singlet", "tries": 176, "path": "The lowest found. A lower one may exist.", "stages": [{"saddle_between": "the reactants' complex and the products' complex, by descents on the potential, whose saddle is like this one", "imaginary_mode_cm-1": "883i", "enthalpy_over_the_free_reactants_at_298_K_kJ_mol": {"ωB97M-V": 115.3, "PW6B95-D3(BJ)": 114.2, "PBE0-D3(BJ)": 111.9, "r²SCAN-D4": 97.6, "CCSD(T)": 130.7, "range": "33.1 kJ/mol, 29% of their mean size", "signs": "agree"}, "of_which_zero_point_kJ_mol": 1.6, "entropy_at_298_K_J_mol_K": -151.8, "parting": ["Si–C 2.11 Å, order 0.67", "H–F 1.21 Å, order 0.37"], "forming": ["Si–F 2.03 Å, order 0.47", "H–C 1.32 Å, order 0.47"], "other_bonds_between_the_two": ["Si–H 1.82 Å, order 0.14"], "charge_on_the_first_reactants_atoms_e": 0.1, "structure_Å": "C 0.00 0.00 0.00; H -0.28 0.75 -0.75; H -0.79 -0.78 0.04; H 0.93 -0.49 -0.34; N 0.18 0.62 1.30; C 0.56 -0.35 2.32; H 0.78 0.15 3.28; H 1.45 -0.91 2.01; H -0.25 -1.08 2.51; Si -0.06 2.27 1.60; C 1.22 3.37 2.36; H 0.75 4.27 2.79; H 1.95 3.68 1.60; H 1.73 2.85 3.18; C -2.05 2.97 1.71; H -2.43 2.39 0.86; H -1.87 4.01 1.42; H -2.86 2.98 2.46; F -0.09 2.84 0.06; F -0.67 1.87 3.48; H -1.46 2.40 2.75"}], "lowest_complexes_found": [{"what": "the reactants' complex", "enthalpy_over_the_free_reactants_at_298_K_kJ_mol": {"ωB97M-V": -42.7, "PW6B95-D3(BJ)": -38.4, "PBE0-D3(BJ)": -46.0, "r²SCAN-D4": -49.6, "range": "11.2 kJ/mol, 25% of their mean size", "signs": "agree"}, "entropy_at_298_K_J_mol_K": -133.9, "parting": ["Si–C 1.85 Å, order 1.16", "H–F 0.98 Å, order 0.85"], "forming": ["Si–F 3.34 Å, order 0.05", "H–C 3.15 Å, order 0.00"], "other_bonds_between_the_two": ["N–H 1.63 Å, order 0.15"], "charge_on_the_first_reactants_atoms_e": 0.16}]}], "rates": {"°C": [100, 200, 300, 400], "log10_rate_constant_cm3_per_molecule_and_s": {"ωB97M-V": [-30.2, -26.8, -24.4, -22.8], "PW6B95-D3(BJ)": [-30.1, -26.6, -24.3, -22.7], "PBE0-D3(BJ)": [-29.8, -26.4, -24.1, -22.5], "r²SCAN-D4": [-27.8, -24.8, -22.8, -21.4], "CCSD(T)": [-32.4, -28.5, -25.8, -24.0], "range": [4.6, 3.7, 3.0, 2.6]}, "ωB97M-V_log10_chance_per_collision": [-21.0, -17.5, -15.3, -13.6], "ωB97M-V_limited_at_300_°C_by": "a saddle", "ωB97M-V_tunnelling_factor_at_the_highest_saddle": [1.7, 1.4, 1.2, 1.2]}, "run_times": ["search over shapes, conformers and spins, with the learned potential OrbMol-v2, 4 runs (2 to 19 atoms): 9 to 47 s each on 4 vCPUs (AMD EPYC, Intel Xeon).", "ωB97X-D3(BJ) relaxations and vibrations, and single points in four functionals, in PySCF, 2 runs (16 to 19 atoms): 837 to 903 s each on 8 vCPUs (AMD EPYC, Intel Xeon).", "ωB97X-D3(BJ) relaxations and vibrations, and single points in four functionals, in PySCF, 2 runs (2 to 5 atoms): 10 to 15 s each on 4 vCPUs (AMD EPYC).", "search for a reaction's path, with the learned potential OrbMol-v2, 2 runs (21 atoms): 672 to 802 s each on 16 vCPUs (AMD EPYC).", "ωB97X-D3(BJ) saddle search and vibrations, and single points in four functionals, in PySCF (21 atoms): 1,504 s on 8 vCPUs (AMD EPYC).", "ωB97X-D3(BJ) relaxation of a complex, its vibrations, and single points in four functionals, in PySCF (21 atoms): 1,328 s on 8 vCPUs (Intel Xeon).", "CCSD(T) in a triple-zeta basis, and MP2 in that and a quadruple-zeta one, in PySCF (21 atoms): 3,753 s on 32 vCPUs (AMD EPYC).", "CCSD(T) in a triple-zeta basis, and MP2 in that and a quadruple-zeta one, in PySCF, 2 runs (16 to 19 atoms): 1,540 to 4,100 s each on 16 vCPUs (AMD EPYC, Intel Xeon).", "CCSD(T) in a triple-zeta basis, and MP2 in that and a quadruple-zeta one, in PySCF, 2 runs (2 to 5 atoms): 4 to 7 s each on 4 vCPUs (AMD EPYC)."]}